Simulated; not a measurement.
{"formula": "Ti2V2In", "space_group": "I4/mmm", "property": "plasma frequency and Fermi velocity", "method": {"name": "r²SCAN", "program": "The DFT code and BoltzTraP2 26.3.1", "known_error": "In our tests on 28 metals, its plasma frequencies missed the measured ones by 13% in the median and were mostly too high, most of all in the magnets Fe and FeSn, at 1.7 and 2.6 times the measured."}, "notes": ["BoltzTraP2 interpolated the bands from 304 irreducible k-points. The sums over the Fermi surface are at 300 K, without spin–orbit coupling. The plasma frequency is Drude's, unscreened. All electrons are taken to have one mean free path λ, which isn't calculated. Correlations that make electrons heavier are left out.", "These are the figures of the magnetic order that is given, and can change much with that order.", "The remaining notes are on the crystal's structure and ground state.", "r²SCAN can give a metal moments that are too large, or that the real one lacks, and can choose the wrong order.", "r²SCAN's large moments on V made several metals' volumes over 5% too large in our tests."], "structure": {"cell": {"a": 3.242, "c": 15.95}, "sites": [["Ti", "4e", 0, 0, 0.3841], ["V", "4e", 0, 0, 0.208], ["In", "2a", 0, 0, 0]], "relaxed_in": "r²SCAN", "starting_structure": "a guess, made by putting other elements into another crystal's structure, and relaxing or resizing it with learned potentials"}, "values": {"plasma_frequency_eV": 2.44, "rms_fermi_velocity_1e5_m_per_s": 2.01, "resistivity_times_mean_free_path_1e-16_ohm_m2": 18.8, "lowest_plasma_frequency_eV": 0.53, "highest_plasma_frequency_eV": 2.96, "resistivity_times_mean_free_path_along_best_axis_1e-16_ohm_m2": 12.7, "resistivity_times_mean_free_path_along_worst_axis_1e-16_ohm_m2": 410}, "ground_state": {"method": "r²SCAN", "program": "dft", "energy_above_hull_meV_per_atom": 17, "magnetic_order": "antiferromagnetic"}, "notes_on_the_results": {"notes": ["The plasma frequency is 2.96 eV in the ab plane and 0.53 along c, with a root mean square of 2.44. On their own k-mesh, these sums have 0.94 states per eV and atom at the Fermi level.", "The resistivity times λ is 12.7 × 10⁻¹⁶ Ω m² in the ab plane and 410 along c, with a harmonic mean of 18.8."]}, "run_times": {"this_property": ["r²SCAN single point with band energies, 5 runs (10 atoms, 512 k-points, spin-polarised): from 8 s (bands at 56 k-points) to 26 s (bands at 320 k-points) on 16 vCPUs (AMD EPYC), summing to 87 s.", "BoltzTraP2, band interpolation and Boltzmann transport, 3 runs (10 atoms, 20 bands): from 5 s (56 irreducible k-points) to 6 s (304 irreducible k-points) on 4 vCPUs (AMD EPYC), summing to 17 s.", "Together these used 24 vCPU-minutes."]}}